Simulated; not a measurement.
{"property": "nucleation of a metal on a surface: a small cluster, flat against heaped", "metal": "Mn", "atoms": 2, "substrate": "bare TiC(100)", "series": ["Mn clusters on bare TiC(100), by the number of atoms", "Clusters of 2 atoms on bare TiC(100), by the metal", "Clusters of 2 Mn atoms, by the substrate"], "slab": "The slab was cut from the bulk crystal, with 4 atomic layers. The lowest 2 are held at the bulk's places. Its cell has 104 atoms. ", "method": "Plane-wave PAW DFT, with a dipole correction, a 3×3 k-mesh and 0.15 eV of Gaussian smearing, from which the energies are extrapolated to none. r²SCAN+rVV10 (cutoff 510 eV) chose the structures. RPBE (420 eV) and PBEsol (420 eV) relaxed those again wherever they give a value, with no wider search. All are on r²SCAN+rVV10's lattice. In the DFT code each final energy had a search for lower electronic states with collinear spins, which doesn't try every magnetic order. There is no spin–orbit, zero-point or thermal term, and no vibrations were calculated. The free atom is in each method's lowest state, which needn't be the real atom's.", "search": "The learned potentials PET-MAD-S v1.6.0 and PET-OMat-S v1.0.0 (with D3) and a third one relaxed 350 random, grown and altered starts, and any that split or came within 4.3 Å of its periodic image was dropped. r²SCAN+rVV10 at 450 eV on a 2×2 k-mesh shifted off Γ began to relax 11 of their low structures, and went on with 5, of which 2 had the full settings. A potential also chose some of the relaxations' steps, but every structure here ends on DFT's own forces (at most 0.06 eV/Å, or 0.08 in the other relaxed methods).", "definitions": "A cluster is heaped if an atom sits on top of others, or stands over 1.2 Å above one and clearly further from the slab, so an upright one counts. Any other is called flat, and can be tilted, puckered or even three-dimensional. Either may be a saddle. One under which a bond of the slab has parted counts apart, as reacted. Reactions, alloying and defects weren't searched for. But for their difference, the energies are of the lower of flat and heaped, and a positive binding is a gain.", "known_errors": "This method missed our own marks against measurements. In r²SCAN+rVV10, dimers' binding on metals had a median error of 47% (0.09 eV; always guessing the measured median gives 34%), too strong in 6 of 14, with the right sign in 10 of 11 changes over 0.1 eV. Lone atoms' binding, nearly all on metals, had a median error of 26% (0.53 eV; always guessing the measured median gives 15%), too strong in 21 of 26, with the right sign in 48 of 62 changes over 0.1 eV. Whether the flat cluster of six is the lower gave the observed wetting in 50 of 59 pairs, and wrongly said 'wets' in 9 and 'does not wet' in 0, while guessing that metals alone are wetted gets 50. No nitride, silica or passivated face was among these. A search of twice the effort from another seed, on 25 random pairs of this sort, ended over 0.1 eV lower for 8 of 129 structures and as much higher for 1 (by at most 1.2 eV, or 11% of that one's binding against free atoms). It found 6 forms that the first hadn't, and missed 3. With a denser mesh (and a metal one layer thicker) or a wider sheet, the binding per atom of 12 clusters of four against free atoms moved by at most 0.09 eV (2%). Heaped less flat moved by at most 0.11 eV (10% of its mean size), but for one case whose new search missed the lowest heap, by 2.0 eV.", "energies_eV": {"binding per atom, against lone adatoms": {"r²SCAN+rVV10": 0.5, "RPBE": 0.47, "PBEsol": 0.47}, "binding of the last atom, against a lone adatom": {"r²SCAN+rVV10": 1.0, "RPBE": 0.94, "PBEsol": 0.93}, "binding per atom, against free atoms": {"r²SCAN+rVV10": 2.48, "RPBE": 2.0, "PBEsol": 2.93}}, "agreement_on_the_sign": {"binding per atom, against lone adatoms": "all 3 methods agree"}, "forms_not_found": {"heaped": "Of the heaped structures that r²SCAN+rVV10 followed, 3 became flat."}, "structures_in_r²SCAN+rVV10": {"surface_cell_ang": [[11.02, 0.0], [0.0, 11.02]], "flat": {"shape": "a line", "raised_atoms": 0, "distances_between_neighbours_ang": [2.62], "each_atom's_nearest_in_the_slab_ang": ["C 1.97", "C 1.97"], "heights_over_the_clean_slab's_highest_atom_but_H_ang": [2.0, 2.0], "largest_move_of_a_slab_atom_but_H_ang": 0.07, "bader_charge_e": 0.74, "atoms'_Hirshfeld_moments_muB": [4.5, 4.5], "moment_of_the_cell_muB": 9.0, "work_function_eV": 4.02, "binding_within_the_cluster_lifted_off_and_frozen_eV": 0.6, "binding_of_that_frozen_cluster_to_the_slab_eV": 4.35, "distance_to_its_periodic_image_ang": 9.0, "atoms_from_its_middle_ang": ["Mn 1.09 -0.73 0.00", "Mn -1.09 0.73 0.00"], "nearest_slab_atoms_ang": ["C 1.31 -0.87 -1.95", "C -1.31 0.87 -1.95", "Ti 0.88 1.32 -2.09", "Ti -0.88 -1.33 -2.09", "Ti 3.43 -0.43 -2.12", "Ti -3.43 0.42 -2.12", "Ti -1.71 3.00 -2.12", "Ti 1.71 -3.00 -2.12"]}}, "lone_adatom": {"binding_against_the_free_atom_eV": {"r²SCAN+rVV10": 1.98, "RPBE": 1.53, "PBEsol": 2.46}, "in_r²SCAN+rVV10": {"each_atom's_nearest_in_the_slab_ang": ["C 2.04"], "heights_over_the_clean_slab's_highest_atom_but_H_ang": [2.14], "largest_move_of_a_slab_atom_but_H_ang": 0.09, "bader_charge_e": 0.52, "atoms'_Hirshfeld_moments_muB": [5.4], "moment_of_the_cell_muB": 5.8, "work_function_eV": 4.31}}, "free_atom's_unpaired_electrons": {"r²SCAN+rVV10": 5.0, "RPBE": 5.0, "PBEsol": 5.0}, "clean_slab_in_r²SCAN+rVV10": {"work_function_eV": 4.5}, "run_times": ["relaxations with a learned potential, and not DFT, 5 runs (105 to 106 atoms): 1 to 11 s each on one shared H100.", "search for a cluster's structures on the learned potential PET-MAD-S v1.6.0, 2 runs (105 to 106 atoms): 329 to 388 s each on 8 vCPUs (AMD EPYC).", "search for a cluster's structures on the learned potential PET-OMat-S v1.0.0, 2 runs (105 to 106 atoms): 72 to 365 s each on 8 vCPUs (AMD EPYC, Intel Xeon).", "r²SCAN+rVV10 points of a first look at a cluster, in the DFT code, 4 runs (105 to 106 atoms): 13 to 16 s each on one H100.", "r²SCAN+rVV10 points of a first look at a cluster (first steps chosen on PET-MAD-S v1.6.0, corrected to them), in the DFT code, 2 runs (105 to 106 atoms): 21 to 38 s each on one H100.", "r²SCAN+rVV10 points of a first look at a cluster (first steps chosen on PET-OMat-S v1.0.0, corrected to them), in the DFT code, 9 runs (105 to 106 atoms): 21 to 35 s each on one H100.", "r²SCAN+rVV10 points that relax a cluster (first steps chosen on PET-MAD-S v1.6.0, corrected to them), in the DFT code (106 atoms): 53 s on one H100.", "r²SCAN+rVV10 points that relax a cluster (first steps chosen on PET-OMat-S v1.0.0, corrected to them), in the DFT code, 2 runs (106 atoms): 55 to 85 s each on one H100.", "r²SCAN+rVV10 points that relax a cluster, with the search for lower states, in the DFT code, 3 runs (105 to 106 atoms): 38 to 123 s each on one H100.", "r²SCAN+rVV10 points that relax a cluster, with the search for lower states (first steps chosen on PET-OMat-S v1.0.0, corrected to them), in the DFT code (106 atoms): 189 s on one H100.", "RPBE points that relax a cluster, with the search for lower states (first steps chosen on PET-OMat-S v1.0.0, corrected to them), in the DFT code (106 atoms): 49 s on one H100.", "PBEsol points that relax a cluster, with the search for lower states (first steps chosen on PET-OMat-S v1.0.0, corrected to them), in the DFT code (106 atoms): 52 s on one H100.", "r²SCAN+rVV10 single points of a cluster lifted off its slab, with the search for lower states, in the DFT code (2 atoms): 14 s on one H100.", "r²SCAN+rVV10 relaxation of a clean slab (104 atoms): 403 s on 16 vCPUs (AMD EPYC).", "test of whether clusters break a slab's bonds, on the learned potential PET-MAD-S v1.6.0 (108 atoms): 164 s on 4 vCPUs (AMD EPYC).", "test of whether clusters break a slab's bonds, on the learned potential PET-OMat-S v1.0.0 (108 atoms): 116 s on 4 vCPUs (AMD EPYC).", "drawing of a cluster's random starts, 14 runs (105 to 110 atoms): 2 to 4 s each on 4 vCPUs (AMD EPYC, Intel Xeon).", "RPBE relaxation of a clean slab, 2 runs (104 atoms): 24 to 392 s each on 16 vCPUs (AMD EPYC).", "RPBE points that relax a cluster, with the search for lower states, in the DFT code (105 atoms): 51 s on one H100.", "PBEsol relaxation of a clean slab, 2 runs (104 atoms): 23 to 453 s each on 16 vCPUs (AMD EPYC).", "PBEsol points that relax a cluster, with the search for lower states, in the DFT code (105 atoms): 41 s on one H100.", "r²SCAN+rVV10 single point of a clean slab, with the search for lower states, in the DFT code (104 atoms): 786 s on 16 vCPUs (AMD EPYC).", "r²SCAN+rVV10 states of a free atom in the DFT code (1 atoms): 39 s on 8 vCPUs (AMD EPYC).", "RPBE single point of a clean slab, with the search for lower states, in the DFT code (104 atoms): 231 s on 16 vCPUs (AMD EPYC).", "RPBE states of a free atom in the DFT code (1 atoms): 13 s on 8 vCPUs (AMD EPYC).", "PBEsol single point of a clean slab, with the search for lower states, in the DFT code (104 atoms): 243 s on 16 vCPUs (AMD EPYC).", "PBEsol states of a free atom in the DFT code (1 atoms): 10 s on 8 vCPUs (AMD EPYC)."]}